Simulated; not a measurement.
{"material": "Fm-3m KI(100) on P4/nmm WO₃(001)", "family": "junctions of semiconductors and insulators", "design": {"substrate": "WO3", "film": "KI", "fit": 1}, "method": "One abrupt interface between two stoichiometric slabs in vacuum, at 0 K, with the film strained to the substrate. Indices are on the axes of each space group's standard setting. Each crystal was relaxed beforehand in r²SCAN+rVV10 in VASP. The learned potential PET-MAD ranked its faces and endings, and with D3 chose the arrangement, and but for magnetic metals and some other magnets set the film's thinning and inner displacements and each slab's far face, which DFT holds as they are. r²SCAN+rVV10 in our DFT code (PAW, 480 eV, dipole correction) relaxed up to 6 Å on each side of the interface, and the same atoms of each slab alone, for up to three pairs of endings. The values are those of the pair with the highest work of separation less the cost of its two cuts, which is the potential's less what the bare slabs gain in DFT. Band edges are those of the unstrained bulk crystals in HSE06, plus any spin–orbit shift from r²SCAN in VASP, lined up by the atoms' potentials in each slab's middle, and followed to the interface along any field there.", "check_against_measurements": {"summary": "The valence offsets were compared with published measurements on 103 pairs, whatever face was measured, and the conduction offsets on 40, many of them derived from measured gaps. They were 0.91 and 0.93 eV off (root mean square). Half of the valence offsets were within 0.38 eV, but 19 missed by over 1 eV, and the worst by 3.9 eV. Sorted afterwards, those with a face that is said to be made neutral by a partly filled plane, or with a warning of a field, did no better than predicting no change, and those with a gap of over 6 eV were about 1.2 eV off. The work and the dipole are unchecked. About a fifth of the library was added after this comparison: most of its magnets, ordered alloys and semimetals, every crystal of over 24 atoms, and those with Pr, Nd or a noble gas.", "properties": {"valence offset": {"bar": "missed, with a mean error in a change of 0.92 eV, against a bar of 0.35 and 1.76 for predicting no change", "least_change_taken_as_resolved": "0.95 eV"}, "conduction offset": {"bar": "missed, with a mean error in a change of 0.70 eV, against a bar of 0.35 and 1.42 for predicting no change", "least_change_taken_as_resolved": "0.95 eV"}}}, "known_limit": "Our DFT code often warns that a k-mesh, which is shifted off Γ, lacks the crystal's symmetry. For 107 bulk crystals with that warning, the HSE06 gaps were within 0.1 eV of VASP's. Its effect on the slabs is untested.", "warnings": ["Nothing tests how far the two crystals would react in time, or whether this interface could be grown. Other faces, endings or oxygen contents can give very different values."], "caution": "Some of these results are doubtful; see the notes after them.", "substrate": {"formula": "WO3", "space_group": "P4/nmm", "lattice_lengths_A": [5.302, 5.302, 3.92], "face": "(001)", "cells_in_the_ending": 1, "outer_planes_before_relaxing": "O, WO₄ at 2.0 Å, W at 2.3 Å (the cut goes through a plane of O₂, and leaves it partly filled, with O)", "on_the_relaxed_bare_face": "each element's outermost atom lies at a depth of 0.0 Å for O and 1.7 Å for W", "hse06_gap_eV": 1.66, "r2scan_rvv10_gap_without_spin_orbit_coupling_eV": 0.94, "spin_orbit_coupling_included": true, "bare_ionisation_energy_eV": 8.55, "bare_electron_affinity_eV": 6.89}, "film": {"formula": "KI", "space_group": "Fm-3m", "lattice_lengths_A": [7.013, 7.013, 7.013], "face": "(100)", "cells_in_the_ending": 1, "outer_planes_before_relaxing": "KI, KI at 3.5 Å", "on_the_relaxed_bare_face": "each element's outermost atom lies at a depth of 0.0 Å for I and 0.1 Å for K", "note": "The lattice lengths are the unstrained crystal's, and the bare levels the strained film's.", "hse06_gap_eV": 4.71, "r2scan_rvv10_gap_without_spin_orbit_coupling_eV": 4.57, "spin_orbit_coupling_included": true, "bare_ionisation_energy_eV": 5.88, "bare_electron_affinity_eV": 1.16}, "fit": "5 cells of KI(100) on 4 of WO₃(001), with [031] along [100], in 112.5 Å² and 252 atoms; the film is strained by −4.4% and −4.4% in the plane and +0.4% along its normal", "values": {"valence_offset_eV": 1.76, "conduction_offset_eV": 4.81, "work_of_separation_J_per_m2": 0.23, "shortest_distance_across_A": 2.76, "interface_dipole_eV": -0.91, "alignment": "a broken gap (type III), with the lower conduction edge in WO₃ and the higher valence edge in KI"}, "standard_errors": {"valence_offset_eV": 0.2, "conduction_offset_eV": 0.2, "interface_dipole_eV": 0.2}, "definitions": {"valence_offset_eV": "The film's valence edge less the substrate's.", "conduction_offset_eV": "The film's conduction edge less the substrate's.", "work_of_separation_J_per_m2": "The energy to part the interface into two relaxed slabs, with the film still strained.", "shortest_distance_across_A": "The shortest distance between an atom of the substrate and one of the film.", "interface_dipole_eV": "How far joining raises the film's levels against the substrate's, from where a common vacuum level puts them.", "standard_errors": "Rough allowances for tied endings, a field in a slab, charge in r²SCAN's bands or a semimetal's gap on the k-mesh. They aren't statistical, and leave out the method's own error."}, "search": ["the learned potential PET-MAD, with D3's dispersion, relaxed 32 placings, and has a work of separation of 0.32 J/m² for this one", "WO₃ ends, before relaxing and in one cell of its face, in O, WO₄ at 2.0 Å, W at 2.3 Å (the cut goes through a plane of O₂, and leaves it partly filled, with O)", "KI ends, before relaxing and in one cell of its face, in KI, KI at 3.5 Å"], "other_endings": [], "bonding": "shortest distance across 2.76 Å (K–O, the film's atom first); contacts within 1.17 times their covalent radii and 0.7 Å of both atoms' shortest: K–O 3.6 per nm² at 2.76 Å, I–W 0.9 per nm² at 3.16 Å", "structure": {"cell_A": [[10.605, 0.0, 0.0], [0.0, 10.605, 0.0], [0.0, 0.0, 57.6]], "symbols": "O W O O O O W O O W O O O O W O O W O O O O W O O W O O O O W O O W O O O O W O O W O O O O W O O W O O O O W O O W O O O O W O O W O O O O W O O W O O O O W O O W O O O O W O O W O O O O W O O W O O O O W O O W O O O O W O O W O O O O W O O W O O O O W O O W O O O O W O O W O O O O W O O W O O O O W O O W O O O O W O O W O O O O W O O W O O O O W O O W O O O O W O O W O O O O W O K I K I K I K I K I K I K I K I K I K I K I K I K I K I K I K I K I K I K I K I K I K I K I K I K I K I K I K I K I K I", "substrate_atoms": 192, "positions_from_the_learned_potential_A": [[10.6, 2.65, 6.68], [0.01, 2.65, 8.36], [3.95, 1.3, 8.64], [1.35, 1.3, 8.64], [1.35, 4.01, 8.63], [3.94, 4.0, 8.63], [2.66, 0.0, 9.05], [10.6, 2.66, 10.68], [2.65, 10.6, 10.77], [0.0, 2.65, 12.44], [3.98, 1.33, 12.7], [1.33, 1.33, 12.7], [1.33, 3.98, 12.7], [3.98, 3.98, 12.7], [2.65, 0.0, 12.95], [0.0, 2.65, 14.61], [2.65, 0.0, 14.7], [0.0, 2.65, 16.36], [3.98, 1.33, 16.62], [1.33, 1.33, 16.62], [1.33, 3.98, 16.62], [3.98, 3.98, 16.62], [2.65, 0.0, 16.87], [0.0, 2.65, 18.53], [2.65, 0.0, 18.63], [0.0, 2.65, 20.28], [3.98, 1.33, 20.54], [1.33, 1.33, 20.54], [1.33, 3.98, 20.54], [3.98, 3.98, 20.54], [2.65, 0.0, 20.79], [0.0, 2.65, 22.45], [2.65, 0.0, 22.55], [0.0, 2.65, 24.2], [3.98, 1.33, 24.46], [1.33, 1.33, 24.46], [1.33, 3.98, 24.46], [3.98, 3.98, 24.46], [2.65, 10.6, 24.77], [10.6, 2.65, 26.47], [2.67, 10.59, 26.52], [10.59, 2.65, 28.18], [4.02, 1.33, 28.62], [1.32, 1.35, 28.54], [1.28, 3.94, 28.69], [3.98, 3.93, 28.62], [2.65, 0.01, 28.87], [2.54, 0.06, 30.56], [10.6, 7.95, 6.68], [0.01, 7.96, 8.36], [3.95, 6.6, 8.64], [1.35, 6.6, 8.64], [1.35, 9.31, 8.63], [3.94, 9.3, 8.63], [2.66, 5.3, 9.05], [10.6, 7.96, 10.68], [2.65, 5.3, 10.77], [0.0, 7.95, 12.44], [3.98, 6.63, 12.7], [1.33, 6.63, 12.7], [1.33, 9.28, 12.7], [3.98, 9.28, 12.7], [2.65, 5.3, 12.95], [0.0, 7.95, 14.61], [2.65, 5.3, 14.7], [0.0, 7.95, 16.36], [3.98, 6.63, 16.62], [1.33, 6.63, 16.62], [1.33, 9.28, 16.62], [3.98, 9.28, 16.62], [2.65, 5.3, 16.87], [0.0, 7.95, 18.53], [2.65, 5.3, 18.63], [0.0, 7.95, 20.28], [3.98, 6.63, 20.54], [1.33, 6.63, 20.54], [1.33, 9.28, 20.54], [3.98, 9.28, 20.54], [2.65, 5.3, 20.79], [0.0, 7.95, 22.45], [2.65, 5.3, 22.55], [0.0, 7.95, 24.2], [3.98, 6.63, 24.46], [1.33, 6.63, 24.46], [1.33, 9.28, 24.46], [3.98, 9.28, 24.46], [2.65, 5.3, 24.77], [0.0, 7.96, 26.47], [2.64, 5.28, 26.52], [0.01, 7.96, 28.18], [3.99, 6.63, 28.53], [1.29, 6.64, 28.58], [1.32, 9.25, 28.58], [4.01, 9.24, 28.68], [2.64, 5.29, 28.87], [2.7, 5.42, 30.56], [5.3, 2.65, 6.68], [5.31, 2.65, 8.36], [9.25, 1.3, 8.64], [6.65, 1.3, 8.64], [6.65, 4.01, 8.63], [9.24, 4.0, 8.63], [7.96, 0.0, 9.05], [5.3, 2.66, 10.68], [7.96, 10.6, 10.77], [5.3, 2.65, 12.44], [9.28, 1.33, 12.7], [6.63, 1.33, 12.7], [6.63, 3.98, 12.7], [9.28, 3.98, 12.7], [7.95, 0.0, 12.95], [5.3, 2.65, 14.61], [7.95, 0.0, 14.7], [5.3, 2.65, 16.36], [9.28, 1.33, 16.62], [6.63, 1.33, 16.62], [6.63, 3.98, 16.62], [9.28, 3.98, 16.62], [7.95, 0.0, 16.87], [5.3, 2.65, 18.53], [7.95, 0.0, 18.63], [5.3, 2.65, 20.28], [9.28, 1.33, 20.54], [6.63, 1.33, 20.54], [6.63, 3.98, 20.54], [9.28, 3.98, 20.54], [7.95, 0.0, 20.79], [5.3, 2.65, 22.45], [7.95, 0.0, 22.55], [5.3, 2.65, 24.2], [9.28, 1.33, 24.46], [6.63, 1.33, 24.46], [6.63, 3.98, 24.46], [9.28, 3.98, 24.46], [7.96, 0.0, 24.77], [5.31, 2.66, 26.47], [7.97, 0.02, 26.52], [5.31, 2.66, 28.19], [9.32, 1.36, 28.68], [6.62, 1.37, 28.62], [6.58, 3.98, 28.62], [9.29, 3.96, 28.53], [7.95, 10.59, 28.87], [7.9, 10.48, 30.56], [5.3, 7.95, 6.68], [5.31, 7.96, 8.36], [9.25, 6.6, 8.64], [6.65, 6.6, 8.64], [6.65, 9.31, 8.63], [9.24, 9.3, 8.63], [7.96, 5.3, 9.05], [5.3, 7.96, 10.68], [7.96, 5.3, 10.77], [5.3, 7.95, 12.44], [9.28, 6.63, 12.7], [6.63, 6.63, 12.7], [6.63, 9.28, 12.7], [9.28, 9.28, 12.7], [7.95, 5.3, 12.95], [5.3, 7.95, 14.61], [7.95, 5.3, 14.7], [5.3, 7.95, 16.36], [9.28, 6.63, 16.62], [6.63, 6.63, 16.62], [6.63, 9.28, 16.62], [9.28, 9.28, 16.62], [7.95, 5.3, 16.87], [5.3, 7.95, 18.53], [7.95, 5.3, 18.63], [5.3, 7.95, 20.28], [9.28, 6.63, 20.54], [6.63, 6.63, 20.54], [6.63, 9.28, 20.54], [9.28, 9.28, 20.54], [7.95, 5.3, 20.79], [5.3, 7.95, 22.45], [7.95, 5.3, 22.55], [5.3, 7.95, 24.2], [9.28, 6.63, 24.46], [6.63, 6.63, 24.46], [6.63, 9.28, 24.46], [9.28, 9.28, 24.46], [7.95, 5.3, 24.77], [5.3, 7.95, 26.47], [7.93, 5.32, 26.52], [5.29, 7.95, 28.18], [9.29, 6.67, 28.58], [6.59, 6.67, 28.69], [6.61, 9.27, 28.53], [9.31, 9.27, 28.58], [7.96, 5.32, 28.87], [8.08, 5.26, 30.56], [6.39, 5.81, 50.86], [7.45, 8.99, 50.92], [7.45, 8.99, 47.39], [6.39, 5.81, 47.36], [6.38, 5.8, 43.86], [7.44, 8.99, 43.86], [7.44, 8.99, 40.34], [6.38, 5.8, 40.34], [6.36, 5.83, 36.76], [7.48, 9.0, 36.87], [7.46, 9.06, 32.92], [6.33, 5.87, 33.42], [8.51, 1.56, 50.86], [9.57, 4.75, 50.92], [9.57, 4.75, 47.39], [8.51, 1.57, 47.36], [8.5, 1.56, 43.86], [9.56, 4.74, 43.86], [9.56, 4.74, 40.34], [8.5, 1.56, 40.34], [8.53, 1.59, 36.76], [9.55, 4.79, 36.87], [9.5, 4.77, 32.92], [8.56, 1.62, 33.42], [2.14, 3.68, 50.86], [3.2, 6.87, 50.92], [3.21, 6.87, 47.39], [2.15, 3.69, 47.36], [2.14, 3.68, 43.86], [3.2, 6.86, 43.86], [3.2, 6.86, 40.34], [2.14, 3.68, 40.34], [2.11, 3.66, 36.76], [3.16, 6.85, 36.87], [3.19, 6.81, 32.93], [2.08, 3.65, 33.41], [4.27, 10.05, 50.86], [5.33, 2.62, 50.92], [5.33, 2.63, 47.39], [4.27, 10.05, 47.36], [4.26, 10.05, 43.86], [5.32, 2.62, 43.86], [5.32, 2.62, 40.34], [4.26, 10.05, 40.34], [4.29, 10.02, 36.76], [5.32, 2.62, 36.91], [5.32, 2.63, 33.34], [4.31, 9.99, 33.41], [0.02, 7.93, 50.86], [1.08, 0.5, 50.92], [1.09, 0.51, 47.39], [0.03, 7.93, 47.36], [0.02, 7.93, 43.86], [1.08, 0.5, 43.86], [1.08, 0.5, 40.34], [0.02, 7.93, 40.34], [0.02, 7.93, 36.35], [1.09, 0.46, 36.87], [1.14, 0.49, 32.94], [0.02, 7.93, 32.75]], "relaxed_positions_A": [[10.6, 2.65, 6.68], [0.01, 2.65, 8.36], [3.95, 1.3, 8.64], [1.35, 1.3, 8.64], [1.35, 4.01, 8.63], [3.94, 4.0, 8.63], [2.66, 0.0, 9.05], [10.6, 2.66, 10.68], [2.65, 10.6, 10.77], [0.0, 2.65, 12.44], [3.98, 1.33, 12.7], [1.33, 1.33, 12.7], [1.33, 3.98, 12.7], [3.98, 3.98, 12.7], [2.65, 0.0, 12.95], [0.0, 2.65, 14.61], [2.65, 0.0, 14.7], [0.0, 2.65, 16.36], [3.98, 1.33, 16.62], [1.33, 1.33, 16.62], [1.33, 3.98, 16.62], [3.98, 3.98, 16.62], [2.65, 0.0, 16.87], [0.0, 2.65, 18.53], [2.65, 0.0, 18.63], [0.0, 2.65, 20.28], [3.98, 1.33, 20.54], [1.33, 1.33, 20.54], [1.33, 3.98, 20.54], [3.98, 3.98, 20.54], [2.65, 0.0, 20.79], [0.0, 2.65, 22.45], [2.65, 0.0, 22.55], [0.0, 2.65, 24.2], [3.98, 1.33, 24.46], [1.33, 1.33, 24.46], [1.33, 3.98, 24.46], [3.98, 3.98, 24.46], [2.65, 10.6, 24.74], [10.61, 2.65, 26.38], [2.69, 10.61, 26.49], [10.61, 2.65, 28.11], [4.02, 1.33, 28.55], [1.32, 1.34, 28.44], [1.29, 3.94, 28.6], [3.98, 3.93, 28.55], [2.65, -0.01, 28.78], [2.5, 0.03, 30.47], [10.6, 7.95, 6.68], [0.01, 7.96, 8.36], [3.95, 6.6, 8.64], [1.35, 6.6, 8.64], [1.35, 9.31, 8.63], [3.94, 9.3, 8.63], [2.66, 5.3, 9.05], [10.6, 7.96, 10.68], [2.65, 5.3, 10.77], [0.0, 7.95, 12.44], [3.98, 6.63, 12.7], [1.33, 6.63, 12.7], [1.33, 9.28, 12.7], [3.98, 9.28, 12.7], [2.65, 5.3, 12.95], [0.0, 7.95, 14.61], [2.65, 5.3, 14.7], [0.0, 7.95, 16.36], [3.98, 6.63, 16.62], [1.33, 6.63, 16.62], [1.33, 9.28, 16.62], [3.98, 9.28, 16.62], [2.65, 5.3, 16.87], [0.0, 7.95, 18.53], [2.65, 5.3, 18.63], [0.0, 7.95, 20.28], [3.98, 6.63, 20.54], [1.33, 6.63, 20.54], [1.33, 9.28, 20.54], [3.98, 9.28, 20.54], [2.65, 5.3, 20.79], [0.0, 7.95, 22.45], [2.65, 5.3, 22.55], [0.0, 7.95, 24.2], [3.98, 6.63, 24.46], [1.33, 6.63, 24.46], [1.33, 9.28, 24.46], [3.98, 9.28, 24.46], [2.65, 5.3, 24.74], [-0.0, 7.95, 26.41], [2.66, 5.27, 26.48], [-0.01, 7.96, 28.15], [4.0, 6.64, 28.45], [1.3, 6.61, 28.43], [1.34, 9.26, 28.43], [4.02, 9.24, 28.6], [2.64, 5.32, 28.78], [2.68, 5.46, 30.47], [5.3, 2.65, 6.68], [5.31, 2.65, 8.36], [9.25, 1.3, 8.64], [6.65, 1.3, 8.64], [6.65, 4.01, 8.63], [9.24, 4.0, 8.63], [7.96, 0.0, 9.05], [5.3, 2.66, 10.68], [7.96, 10.6, 10.77], [5.3, 2.65, 12.44], [9.28, 1.33, 12.7], [6.63, 1.33, 12.7], [6.63, 3.98, 12.7], [9.28, 3.98, 12.7], [7.95, 0.0, 12.95], [5.3, 2.65, 14.61], [7.95, 0.0, 14.7], [5.3, 2.65, 16.36], [9.28, 1.33, 16.62], [6.63, 1.33, 16.62], [6.63, 3.98, 16.62], [9.28, 3.98, 16.62], [7.95, 0.0, 16.87], [5.3, 2.65, 18.53], [7.95, 0.0, 18.63], [5.3, 2.65, 20.28], [9.28, 1.33, 20.54], [6.63, 1.33, 20.54], [6.63, 3.98, 20.54], [9.28, 3.98, 20.54], [7.95, 0.0, 20.79], [5.3, 2.65, 22.45], [7.95, 0.0, 22.55], [5.3, 2.65, 24.2], [9.28, 1.33, 24.46], [6.63, 1.33, 24.46], [6.63, 3.98, 24.46], [9.28, 3.98, 24.46], [7.95, 0.0, 24.74], [5.3, 2.65, 26.4], [7.95, 0.04, 26.49], [5.3, 2.66, 28.12], [9.32, 1.36, 28.6], [6.62, 1.37, 28.56], [6.58, 3.97, 28.56], [9.29, 3.95, 28.45], [7.96, 10.61, 28.78], [7.92, 10.45, 30.47], [5.3, 7.95, 6.68], [5.31, 7.96, 8.36], [9.25, 6.6, 8.64], [6.65, 6.6, 8.64], [6.65, 9.31, 8.63], [9.24, 9.3, 8.63], [7.96, 5.3, 9.05], [5.3, 7.96, 10.68], [7.96, 5.3, 10.77], [5.3, 7.95, 12.44], [9.28, 6.63, 12.7], [6.63, 6.63, 12.7], [6.63, 9.28, 12.7], [9.28, 9.28, 12.7], [7.95, 5.3, 12.95], [5.3, 7.95, 14.61], [7.95, 5.3, 14.7], [5.3, 7.95, 16.36], [9.28, 6.63, 16.62], [6.63, 6.63, 16.62], [6.63, 9.28, 16.62], [9.28, 9.28, 16.62], [7.95, 5.3, 16.87], [5.3, 7.95, 18.53], [7.95, 5.3, 18.63], [5.3, 7.95, 20.28], [9.28, 6.63, 20.54], [6.63, 6.63, 20.54], [6.63, 9.28, 20.54], [9.28, 9.28, 20.54], [7.95, 5.3, 20.79], [5.3, 7.95, 22.45], [7.95, 5.3, 22.55], [5.3, 7.95, 24.2], [9.28, 6.63, 24.46], [6.63, 6.63, 24.46], [6.63, 9.28, 24.46], [9.28, 9.28, 24.46], [7.95, 5.3, 24.74], [5.3, 7.95, 26.38], [7.92, 5.3, 26.49], [5.31, 7.95, 28.1], [9.26, 6.65, 28.43], [6.59, 6.67, 28.6], [6.61, 9.27, 28.44], [9.3, 9.3, 28.43], [7.96, 5.3, 28.78], [8.11, 5.27, 30.47], [6.38, 5.81, 50.68], [7.44, 9.0, 50.74], [7.44, 9.0, 47.2], [6.39, 5.82, 47.17], [6.38, 5.81, 43.67], [7.44, 8.99, 43.67], [7.44, 8.99, 40.15], [6.38, 5.81, 40.15], [6.34, 5.84, 36.62], [7.49, 9.01, 36.53], [7.57, 9.07, 32.84], [6.25, 5.92, 33.18], [8.5, 1.57, 50.68], [9.56, 4.75, 50.74], [9.57, 4.76, 47.2], [8.51, 1.57, 47.17], [8.5, 1.57, 43.67], [9.56, 4.75, 43.67], [9.56, 4.75, 40.15], [8.5, 1.57, 40.15], [8.52, 1.61, 36.62], [9.54, 4.81, 36.53], [9.48, 4.91, 32.84], [8.59, 1.7, 33.18], [2.14, 3.69, 50.68], [3.2, 6.87, 50.74], [3.2, 6.88, 47.2], [2.14, 3.7, 47.17], [2.13, 3.69, 43.67], [3.19, 6.87, 43.67], [3.19, 6.87, 40.15], [2.13, 3.69, 40.15], [2.1, 3.66, 36.62], [3.13, 6.86, 36.53], [3.04, 6.81, 32.84], [2.03, 3.58, 33.18], [4.26, 10.06, 50.68], [5.32, 2.63, 50.74], [5.32, 2.63, 47.2], [4.26, 10.06, 47.17], [4.25, 10.05, 43.67], [5.32, 2.63, 43.67], [5.32, 2.63, 40.15], [4.25, 10.05, 40.15], [4.29, 10.03, 36.62], [5.31, 2.63, 36.68], [5.31, 2.64, 33.2], [4.36, 9.96, 33.17], [0.02, 7.93, 50.68], [1.08, 0.51, 50.74], [1.08, 0.51, 47.2], [0.02, 7.94, 47.17], [0.01, 7.93, 43.67], [1.07, 0.51, 43.67], [1.07, 0.51, 40.15], [0.01, 7.93, 40.15], [0.01, 7.94, 36.79], [1.09, 0.45, 36.53], [1.14, 0.37, 32.84], [0.0, 7.95, 31.31]], "largest_force_eV_per_A": 0.071}, "notes_on_the_results": {"warnings": ["The slab of WO₃ carries a field, by which its levels are put 0.13 eV lower at the interface than in its middle. The values are less sure for that.", "WO₃'s bare levels, and so the dipole, are those of its partly filled plane, and may be far from a real surface's. So may the line-up, where the crystals hardly bond.", "In r²SCAN's narrower gaps the two crystals' bands overlap, so charge that passes between them may make the offsets too small.", "The joined cell has rearranged, moving an atom of I in KI by 1.8 Å, and another search could end elsewhere."]}, "run_times": ["structure search with the learned potential PET-MAD and D3 (252 atoms): 797 s on 16 vCPUs (Intel Xeon).", "r²SCAN+rVV10 potentials and edges of a bulk crystal in our DFT code, 2 runs (2 to 8 atoms): 4 to 8 s each on 16 vCPUs (AMD EPYC, Intel Xeon).", "HSE06 band edges of a bulk crystal in our DFT code, 2 runs (2 to 8 atoms): 5 to 7 s each on 16 vCPUs (AMD EPYC).", "r²SCAN+rVV10 relaxation of a slab in our DFT code, 3 runs (60 to 252 atoms): 26 to 1,746 s each on 16 vCPUs (AMD EPYC, Intel Xeon).", "r²SCAN+rVV10 single point of a slab in our DFT code, 3 runs (60 to 252 atoms): 12 to 218 s each on 16 vCPUs (AMD EPYC)."]}